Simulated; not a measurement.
{"property": "energy of a planar fault in a random alloy", "host": "Ir", "host_structure": "fcc", "alloy": "Ir(1−x)Rh(x) at x = 0.25", "fault": "midpoint of the slip by 1/6[1 1 -2] on (1 1 1)", "series": ["The midpoint of the slip by 1/6[1 1 -2] on (1 1 1) in fcc Ir(1−x)Rh(x)"], "definition": "The energy is the excess over the same cell before it slips, for each unit of area. The midpoint lies at or near the top of the slip's barrier. It's the mean over six planes, each slipped in turn, with no atoms changing places, and so with no segregation. The alloy is taken as random, in the host's structure, and needn't be stable so.", "method": "r²SCAN, with plane waves and PAW, in a leaning periodic cell of 72 atoms with no vacuum, and one fault in its 13 Å. The cell is a special quasirandom one of our own making, with as many guests in each plane, annealed so that their pairs, and the changes in those on slipping, are near a random alloy's. Its volume and atoms were relaxed. After each slip the atoms and the cell's height relaxed again, with each atomic plane's centre held sideways. The plane waves faded out smoothly about a cutoff of 570 eV, with Gaussian smearing of 0.2 eV, and energies are taken to zero width. It was relaxed on 3×3×2 k-points, and its energy is on 6×6×4. The DFT code's search for lower electronic states ran on each final structure, on the coarser mesh, and included magnetic ones. PBEsol and RPBE repeated every slip as single points on r²SCAN's structures, at 360 and 360 eV. The structures were scaled by 0.996 for PBEsol and 1.011 for RPBE, which brings the pure host to that functional's own volume. There is no spin–orbit coupling, and no vibration or temperature. r²SCAN took 3 such cells, from different seeds, and the energy is their mean. The other methods took the first alone, and add r²SCAN's change from that to the mean. The details below are the first's.", "known_errors": "The energy of slip hasn't been checked against measurements. Denser k-meshes moved three metallic alloys' energies by about 2 mJ/m² or less, which is up to a third of a small one. Six pure metals in this short cell were within 3 mJ/m² of their own records, which is 16% for Ag. Dilute cells from different seeds can be alike, and then understate the error. ", "fault_energy_mJ_per_m2": {"r2SCAN": 656, "PBEsol": 675, "RPBE": 584}, "agreement": "The methods agree on the sign. They span 91, or 14% of their mean size.", "by_cell_r2SCAN_mJ_per_m2": [656, 656, 657], "by_slip_mJ_per_m2": {"r2SCAN": [658, 651, 657, 659, 653, 659], "PBEsol": [677, 670, 676, 679, 673, 678], "RPBE": [586, 579, 584, 586, 581, 585]}, "standard_deviation_of_single_slips_r2SCAN_mJ_per_m2": 3.4, "at_the_fault_r2SCAN": {"on_the_coarser_mesh_mJ_per_m2": 621, "expansion_along_the_normal_ang": 0.07, "bonds_across_a_plane": {"Ir–Ir": {"count": 13.5, "mean_ang": 2.681}, "Ir–Rh": {"count": 9.0, "mean_ang": 2.68}, "Rh–Rh": {"count": 1.5, "mean_ang": 2.677}}}, "before_the_slip_r2SCAN": {"a_ang": 3.834, "a_over_the_host's": 0.9971, "bonds_in_the_cell": {"Ir–Ir": {"count": 243.0, "mean_ang": 2.71}, "Ir–Rh": {"count": 162.0, "mean_ang": 2.712}, "Rh–Rh": {"count": 27.0, "mean_ang": 2.716}}, "mean_bader_charges_e": {"Ir": -0.03, "Rh": 0.1}, "cell_ang": [[8.133, -4.696, 0.0], [0.0, 9.391, 0.0], [0.0, 0.0, 13.282]], "atoms_ang": ["Ir 1.356 0.781 1.108", "Ir 2.717 3.127 1.112", "Ir 4.065 0.785 1.103", "Ir 5.420 3.135 1.099", "Rh 6.783 0.788 1.102", "Rh 0.003 7.822 1.113", "Ir 1.358 5.474 1.108", "Ir 2.707 -1.562 1.107", "Ir 4.066 5.477 1.102", "Ir 5.413 -1.561 1.114", "Rh 6.774 -3.911 1.105", "Ir 0.001 3.123 1.103", "Ir 2.704 1.561 3.327", "Ir 4.074 3.912 3.319", "Rh 5.425 1.570 3.319", "Rh 6.780 3.910 3.311", "Ir 0.010 6.264 3.329", "Ir 1.350 -0.784 3.320", "Rh 2.711 6.264 3.320", "Ir 4.068 -0.782 3.315", "Ir 5.427 -3.131 3.326", "Ir 6.778 -0.785 3.324", "Ir -0.001 1.558 3.319", "Ir 1.351 3.914 3.315", "Rh 0.011 0.007 5.542", "Ir 1.358 2.348 5.534", "Ir 2.711 -0.002 5.527", "Ir 4.067 2.350 5.533", "Ir 5.420 -0.008 5.544", "Rh 6.776 2.343 5.537", "Ir -0.001 4.706 5.527", "Ir 1.351 7.041 5.527", "Ir 2.704 4.695 5.544", "Ir 4.068 -2.350 5.537", "Rh 5.417 4.693 5.533", "Ir 6.777 -2.350 5.529", "Ir 1.355 0.789 7.754", "Ir 2.718 3.133 7.733", "Ir 4.072 0.790 7.746", "Ir 5.420 3.131 7.755", "Ir 6.783 0.781 7.753", "Rh -0.002 7.827 7.745", "Ir 1.356 5.481 7.747", "Rh 2.707 -1.556 7.750", "Ir 4.061 5.478 7.751", "Ir 5.420 -1.569 7.742", "Ir 6.774 -3.918 7.751", "Rh 0.004 3.120 7.749", "Rh 2.703 1.558 9.956", "Rh 4.073 3.916 9.961", "Ir 5.426 1.566 9.961", "Ir 6.784 3.909 9.967", "Ir 0.003 6.266 9.956", "Ir 1.351 -0.784 9.956", "Ir 2.707 6.269 9.961", "Ir 4.067 -0.787 9.966", "Ir 5.430 -3.128 9.955", "Ir 6.774 -0.782 9.964", "Ir 0.001 1.553 9.963", "Rh 1.352 3.920 9.968", "Rh 0.004 0.007 12.164", "Ir 1.352 2.352 12.178", "Rh 2.709 -0.006 12.180", "Ir 4.069 2.352 12.182", "Ir 5.418 0.001 12.165", "Ir 6.769 2.352 12.171", "Ir 0.000 4.705 12.180", "Rh 1.352 7.032 12.175", "Ir 2.710 4.692 12.170", "Ir 4.072 -2.355 12.175", "Ir 5.425 4.694 12.179", "Ir 6.780 -2.337 12.174"]}, "run_times": ["r²SCAN relaxation of the perfect crystal, in the DFT code (1 atoms): 14 s on 8 vCPUs (AMD EPYC).", "r²SCAN relaxation and single point of the perfect alloy, in the DFT code, 3 runs (72 atoms): 1,033 to 1,112 s each on 16 vCPUs (AMD EPYC).", "r²SCAN relaxation and single point of the alloy, slipped on one plane, in the DFT code, 18 runs (72 atoms): 787 to 1,452 s each on 16 vCPUs (AMD EPYC).", "PBEsol search for the perfect crystal's volume, in the DFT code (1 atoms): 5 s on 8 vCPUs (AMD EPYC).", "PBEsol single points on r²SCAN's structures, in the DFT code, 7 runs (72 atoms): 196 to 306 s each on 16 vCPUs (AMD EPYC).", "RPBE search for the perfect crystal's volume, in the DFT code (1 atoms): 4 s on 8 vCPUs (AMD EPYC).", "RPBE single points on r²SCAN's structures, in the DFT code, 7 runs (72 atoms): 222 to 368 s each on 16 vCPUs (AMD EPYC)."]}